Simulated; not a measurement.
{"formula": "YGaTe3", "space_group": "Ama2", "property": "Seebeck coefficient against doping and temperature", "of": {"carriers": "electrons"}, "method": {"name": "Boltzmann equation at a constant relaxation time, on r²SCAN's bands with spin–orbit coupling and without rVV10", "program": "The DFT code and BoltzTraP2 26.3.1", "known_error": "In our tests on 18 doped crystals with gaps under 1 eV in r²SCAN, it missed 76 measured coefficients by 24 μV/K in the median, and nine in ten by under 100. Our checks add no k-points between the lines that a note describes, so a value can occasionally be off by several times what they show, above all where many bands cross near an edge, as in a supercell."}, "notes": ["The undoped values hang on the gap, and the coefficient above all on the assumption that electrons and holes have the same relaxation time. At 300 K they hold only for a perfect crystal, since a real one's defects can outnumber so few carriers.", "Each mass is that of one parabolic band with as many electrons and the same conductivity or Seebeck coefficient. Those are of the electrons alone, and count the undoped crystal's own among them.", "The values without an axis are for grains of all orientations side by side.", "While one sign of carrier conducts, the coefficient depends on how the relaxation time changes with energy, and not on its length. The second set of values has scattering in proportion to the density of states, which in doped crystals missed measurements by more, nearly always falling short, and sometimes had the wrong sign.", "Doping only moves the Fermi level in the static crystal's bands, which is crude at 10²¹ per cm³. Phonon drag and polarons are left out, and whether the crystal can be so doped or so heated isn't calculated.", "The remaining notes are on the crystal's structure and ground state.", "Without spin–orbit coupling, a narrow gap in r²SCAN+rVV10 of a compound of Sb, Te, Hg or Tl can be too wide as well as too narrow.", "With spin–orbit coupling a gap in r²SCAN+rVV10 is usually too narrow, so it needn't be nearer the real one than the gap without."], "caution": "Some of these results are doubtful; see the notes after them.", "structure": {"cell": {"a": 4.266, "b": 23.641, "c": 7.068}, "sites": [["Y", "4b", 0.25, 0.168, 0], ["Ga", "4b", 0.25, 0.3784, 0.0747], ["Te", "4b", 0.25, 0.0687, 0.7189], ["Te", "4b", 0.25, 0.2769, 0.2401], ["Te", "4b", 0.25, 0.3959, 0.7139]], "relaxed_in": "r²SCAN+rVV10", "starting_structure": "a guess, made by putting other elements into a known structure and scaling its cell"}, "values": {"net_doping_per_cm3": [1e+18, 1e+19, 1e+20, 1e+21], "seebeck_coefficient_microvolt_per_K": {"300 K": [-355, -170, -54, -31], "600 K": [-432, -263, -121, -58], "900 K": [-194, -322, -182, -81]}, "seebeck_coefficient_with_scattering_by_density_of_states_microvolt_per_K": {"300 K": [-308, -127, -13, -14], "600 K": [-378, -198, -37, -18], "900 K": [-225, -238, -74, -16]}, "seebeck_coefficient_by_axis_microvolt_per_K": {"a": {"300 K": [-356, -171, -53, -28], "600 K": [-427, -261, -113, -52], "900 K": [-152, -309, -168, -73]}, "b": {"300 K": [-348, -164, -38, 6], "600 K": [-422, -240, -75, 4], "900 K": [-282, -281, -113, -10]}, "c": {"300 K": [-357, -173, -65, -36], "600 K": [-451, -283, -159, -68], "900 K": [-254, -367, -228, -93]}}, "conductivity_over_relaxation_time_1e18_per_ohm_m_s": {"300 K": [0.093, 0.91, 7.7, 48], "600 K": [0.088, 0.83, 7.2, 46], "900 K": [0.24, 0.77, 6.5, 44]}, "conductivity_over_relaxation_time_by_axis_1e18_per_ohm_m_s": {"a": {"300 K": [0.17, 1.6, 14, 67], "600 K": [0.16, 1.5, 13, 65], "900 K": [0.43, 1.3, 11, 62]}, "b": {"300 K": [0.047, 0.45, 3.2, 4.3], "600 K": [0.04, 0.38, 2.6, 4.2], "900 K": [0.079, 0.29, 2.0, 4.2]}, "c": {"300 K": [0.065, 0.64, 5.9, 72], "600 K": [0.066, 0.63, 6.2, 69], "900 K": [0.19, 0.66, 6.4, 65]}}, "undoped_seebeck_coefficient_microvolt_per_K": {"300 K": -113, "600 K": -97, "900 K": -95}, "undoped_seebeck_coefficient_with_scattering_by_density_of_states_microvolt_per_K": {"300 K": -344, "600 K": -240, "900 K": -169}, "undoped_seebeck_coefficient_by_axis_microvolt_per_K": {"a": {"300 K": null, "600 K": -48, "900 K": -47}, "b": {"300 K": -374, "600 K": -296, "900 K": -229}, "c": {"300 K": -162, "600 K": -125, "900 K": -155}}, "undoped_conductivity_over_relaxation_time_1e18_per_ohm_m_s": {"300 K": 6.4e-05, "600 K": 0.023, "900 K": 0.21}, "undoped_conductivity_over_relaxation_time_by_axis_1e18_per_ohm_m_s": {"a": {"300 K": 0.00012, "600 K": 0.045, "900 K": 0.41}, "b": {"300 K": 2.7e-05, "600 K": 0.0084, "900 K": 0.066}, "c": {"300 K": 4.3e-05, "600 K": 0.017, "900 K": 0.17}}, "undoped_carriers_of_each_sign_per_cm3": {"300 K": 390000000000000.0, "600 K": 1.6e+17, "900 K": 1.8e+18}, "fermi_level_above_the_conduction_band_bottom_eV": {"300 K": [-0.04, 0.03, 0.2, 0.49], "600 K": [-0.14, -0.01, 0.18, 0.48], "900 K": [-0.21, -0.09, 0.13, 0.46]}, "conductivity_mass_in_electron_masses": {"300 K": [0.3, 0.31, 0.37, 0.59], "600 K": [0.33, 0.34, 0.39, 0.61], "900 K": [0.38, 0.39, 0.43, 0.64]}, "seebeck_mass_in_electron_masses": {"300 K": [0.34, 0.34, 0.39, 1.0], "600 K": [0.37, 0.38, 0.49, 0.99], "900 K": [0.47, 0.48, 0.59, 0.94]}, "highest_power_factor_over_relaxation_time_1e10_W_per_m_K2_s": {"300 K": 6.4, "600 K": 19, "900 K": 33}, "doping_at_that_power_factor_per_cm3": {"300 K": 5e+20, "600 K": 5e+20, "900 K": 5e+20}, "seebeck_coefficient_at_that_power_factor_microvolt_per_K": {"300 K": -49, "600 K": -82, "900 K": -110}, "with_a_coefficient_of_at_least_100_microvolt_per_K": {"highest_power_factor_over_relaxation_time_1e10_W_per_m_K2_s": {"300 K": 2.7, "600 K": 16}, "doping_at_that_power_factor_per_cm3": {"300 K": 2e+19, "600 K": 3e+20}, "seebeck_coefficient_at_that_power_factor_microvolt_per_K": {"300 K": -131, "600 K": -101}}, "gap_of_these_bands_eV": 0.5}, "ground_state": {"method": "r²SCAN+rVV10", "program": "dft", "energy_above_hull_meV_per_atom": 55, "magnetic_order": "none"}, "notes_on_the_results": {"notes": ["The undoped crystal's own electrons and holes change the coefficient by 10 μV/K or more up to 10¹⁸ per cm³ at 600 K and up to 10¹⁹ at 900 K, and the second set's often at heavier doping and lower temperature too. Those values hang on the gap, and on giving electrons and holes the same relaxation time. r²SCAN usually makes a gap too narrow. HSE06 gives these bands a gap of 0.84 eV.", "The bands have a gap of 0.50 eV, against a gap of 0.68 eV without spin–orbit coupling.", "Within 0.3 eV of their bottom, the conduction bands have minima at the zone-boundary point k = (0, 1, 0) (one valley) and at the zone-boundary point k = (0.5, 0.5, 0.5) (2 valleys, 0.28 eV higher). Here k is in the reciprocal axes of the conventional cell. Valleys with a barrier of under 15 meV between them count as one. Where two bands cross, the interpolation can make the crossing look like a valley.", "The sums count the calculated bands' states within 1.2 eV of the band edges, with BoltzTraP2's limit on the Fermi function's argument (fd._FD_XMAX) set to 60. For the second set, our script finds the mean squared velocity at each energy in bins of 0.005 meV, on up to eight randomly shifted k-meshes.", "BoltzTraP2 interpolated the bands from 573 k-points that symmetry leaves distinct, and misses further points near the edges by about 1 meV. The crystal's lattice planes lie up to 11.8 Å apart, so each k-point near a band edge was put on a line of 16 across the zone, at right angles to those planes. As a check, the sums were repeated with lines of half as many, and with a Fourier series that is smoother from one line to the next, each time with other random shifts. That changes the given tables of Seebeck coefficients and conductivities by 3% or less, with a coefficient's size taken as at least 86 μV/K and at most 500. Any that it changes by over 5%, or doesn't give, is null, as is an axis's coefficient wherever its conductivity is. So is any mass or power factor that rests on one, or itself changes by over 10%, or whose best doping isn't settled.", "The highest power factor is sought among the dopings of 10¹⁷ to 10²¹ per cm³ that give the coefficient the carriers' own sign, and leave the Fermi level within 0.5 eV of the gap. At 300 and 600 K its coefficient is under 100 μV/K in size, so the carriers' own conduction of heat would leave a poor thermoelectric."]}, "run_times": {"this_property": ["r²SCAN single point, 2 runs (10 atoms): 14 s (32 k-points) and 23 s (112 k-points) on 4 vCPUs (AMD EPYC).", "r²SCAN single point with band energies (10 atoms, 60 k-points, bands at 91 k-points): 20 s on 16 vCPUs (AMD EPYC).", "r²SCAN single point with band energies (10 atoms, 60 k-points, bands at 8 k-points): 26 s on 4 vCPUs (AMD EPYC).", "r²SCAN+SOC single point with band energies, 4 runs (10 atoms, 60 k-points): from 42 s (bands at 28 k-points) to 75 s (bands at 71 k-points) on 16 vCPUs (Intel Xeon), summing to 4.2 min.", "r²SCAN+SOC single point with band energies, 2 runs (10 atoms, 60 k-points): 4.4 min (bands at 183 k-points) and 6.0 min (bands at 182 k-points) on 16 vCPUs (Intel Xeon).", "BoltzTraP2, band interpolation and Boltzmann transport, 3 runs (10 atoms, 16 bands): from 22 s to 29 s (both of those: 573 irreducible k-points) on 4 vCPUs (Intel Xeon), summing to 76 s.", "BoltzTraP2, band interpolation and search for valleys (10 atoms, 16 bands, 214 irreducible k-points): 8 s on 4 vCPUs (Intel Xeon).", "Together these used 4.2 vCPU-hours."]}}